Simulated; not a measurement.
{"property": "segregation of a dopant, solute or vacancy to a planar fault", "host": "RhAl", "host_structure": "B2", "fault": "antiphase boundary on (1 1 0), with a shift of 1/2[1 -1 1]", "guest": "Co on a site of Rh", "series": ["Guests on sites of Rh at the antiphase boundary on (1 1 0), with a shift of 1/2[1 -1 1] in B2 RhAl"], "definition": "A segregation energy is that of the cell with the guest at a site, less that with it at the reference, 11.6 Å from the fault's middle. A negative one means that the fault binds the guest. As the clean fault relaxed, its two sides moved 0.8 Å sideways from the ideal structure's.", "method": "r²SCAN, with plane waves and PAW, in a fixed periodic cell of 132 sites, in which the faults lie 23 Å apart and the guest 8.4 Å from its images. The learned potential PET-MAD, which knows no charge, relaxed 15 starts, with the guest or its neighbours pushed off each site. r²SCAN relaxed every atom, from each ideal site, keeping each start's symmetry. The plane waves faded out smoothly about a cutoff of 510 eV, with Gaussian smearing of 0.2 eV, and energies are taken to zero width. It was relaxed on 3×3×1 k-points, and its energy is on 9×8×2. The DFT code's search for lower electronic states ran on each final structure, on the coarser mesh, and included magnetic ones. PBEsol and RPBE repeated the main sites as single points on r²SCAN's structures, at 390 and 390 eV. The structures were scaled by 0.998 for PBEsol and 1.014 for RPBE, which brings the pure host to that functional's own volume. There is no spin–orbit coupling, and no vibration or temperature. Neighbours are listed out to 3.15 Å, or to 1.22 times the nearest one's distance if that is more.", "known_errors": "These segregation energies haven't been checked against measurements. Wider or longer cells, or denser k-meshes, moved the energies of ten substitutional solutes in nonmagnetic elemental metals by 0.005 eV (5%) on average, and at most by 0.02. Larger cells weren't tried in compounds. A search with three times the starts and no symmetry changed one of 13 cases drawn at random, none of them an interstitial, by over 0.01 eV. That was Ni in TiN, by 0.06, which can leave its site in several directions. A metal's expansion is an estimate, corrected by the finer mesh's stress and a guessed stiffness, and can differ by 0.05 Å from its relaxed structure's.", "doubts": ["Some of these results are doubtful; see the notes after them."], "segregation_energy_on_the_site_nearest_the_fault's_middle_eV": {"r2SCAN": 0.11, "PBEsol": 0.088, "RPBE": 0.087}, "agreement": "The methods agree on the sign. They span 0.023, or 24% of their mean size.", "lowest_site_near_the_fault": {"height_ang": 5.34, "segregation_energy_eV": {"r2SCAN": 0.101, "PBEsol": 0.03, "RPBE": 0.023}}, "sites": [{"height_ang": 1.15, "segregation_energy_eV": {"r2SCAN": 0.11, "PBEsol": 0.088, "RPBE": 0.087}, "r2SCAN": {"without_the_guest": {"neighbours_ang": "2 Al at 2.518, 1 Al at 2.560, 2 Al at 2.568, 2 Al at 2.594, 1 Rh at 2.924, 2 Rh at 2.979, 2 Rh at 2.995, 1 Rh at 3.028", "bader_charge_e": -2.16}, "neighbours_ang": "2 Al at 2.509, 1 Al at 2.530, 2 Al at 2.550, 2 Al at 2.574, 3 Rh at 2.926, 2 Rh at 2.962, 1 Rh at 3.007", "move_off_the_site_ang": 0.04, "bader_charge_e": -1.29, "moment_muB": 1.08, "segregation_on_the_coarser_mesh_eV": 0.121}}, {"height_ang": 3.26, "segregation_energy_eV": {"r2SCAN": 0.134, "PBEsol": 0.042, "RPBE": 0.036}, "r2SCAN": {"without_the_guest": {"neighbours_ang": "2 Al at 2.539, 4 Al at 2.580, 2 Al at 2.648, 1 Rh at 2.924, 1 Rh at 2.955, 1 Rh at 2.972, 2 Rh at 2.979, 1 Rh at 3.028", "bader_charge_e": -2.08}, "neighbours_ang": "2 Al at 2.502, 2 Al at 2.543, 2 Al at 2.551, 2 Al at 2.605, 1 Rh at 2.905, 1 Rh at 2.946, 1 Rh at 2.954, 2 Rh at 2.971, 1 Rh at 3.026", "move_off_the_site_ang": 0.01, "bader_charge_e": -1.26, "moment_muB": 0.81, "segregation_on_the_coarser_mesh_eV": 0.144}}, {"height_ang": 5.34, "segregation_energy_eV": {"r2SCAN": 0.101, "PBEsol": 0.03, "RPBE": 0.023}, "r2SCAN": {"without_the_guest": {"neighbours_ang": "2 Al at 2.559, 4 Al at 2.580, 2 Al at 2.621, 1 Rh at 2.955, 2 Rh at 2.971, 3 Rh at 2.978", "bader_charge_e": -2.09}, "neighbours_ang": "2 Al at 2.521, 2 Al at 2.540, 2 Al at 2.546, 2 Al at 2.580, 1 Rh at 2.944, 3 Rh at 2.966, 2 Rh at 2.972", "move_off_the_site_ang": 0.01, "bader_charge_e": -1.26, "moment_muB": 0.91, "segregation_on_the_coarser_mesh_eV": 0.115}}, {"height_ang": 9.54, "segregation_energy_eV": {"r2SCAN": 0.013}, "r2SCAN": {"without_the_guest": {"neighbours_ang": "6 Al at 2.579, 2 Al at 2.587, 3 Rh at 2.974, 3 Rh at 2.979", "bader_charge_e": -2.13}, "neighbours_ang": "4 Al at 2.535, 4 Al at 2.539, 4 Rh at 2.975, 2 Rh at 2.982", "move_off_the_site_ang": 0.0, "bader_charge_e": -1.29, "moment_muB": 1.1, "segregation_on_the_coarser_mesh_eV": 0.016}}, {"height_ang": 11.64, "role": "the reference", "stands_at_eV": 0.0, "r2SCAN": {"without_the_guest": {"neighbours_ang": "8 Al at 2.580, 6 Rh at 2.978", "bader_charge_e": -2.14}, "neighbours_ang": "8 Al at 2.535, 2 Rh at 2.976, 4 Rh at 2.981", "move_off_the_site_ang": 0.0, "bader_charge_e": -1.3, "moment_muB": 1.12}}], "relaxation_volume_at_the_reference_from_the_cell's_pressure_r2SCAN_ang3": -2.6, "clean_fault_r2SCAN": {"energy_mJ_per_m2": 744, "expansion_along_the_normal_ang": 0.2, "volume_for_each_site_ang3": 13.33}, "perfect_crystal_r2SCAN": {"space_group": "Pm-3m (221)", "unstrained_cell_to_which_the_indices_refer": {"a_ang": 2.979, "b_ang": 2.979, "c_ang": 2.979, "alpha": 90.0, "beta": 90.0, "gamma": 90.0}, "bulk_modulus_at_fixed_shape_and_sites_GPa": 213}, "structures_r2SCAN": {"about": "The atoms are those nearest the guest, in Å from it, with z along the fault's normal.", "cell_ang": [[0.0, 8.425, 0.0], [-8.936, 0.0, 0.0], [-1.489, 0.828, 23.366]], "at_a_height_of_1.15_ang": ["Co 0.000 0.000 0.000", "Al -1.472 -0.055 2.030", "Al 1.476 -0.055 2.030", "Al 0.000 1.134 -2.262", "Al -1.466 2.084 -0.058", "Al 1.471 2.084 -0.058", "Al -1.485 -2.099 -0.046", "Al 1.490 -2.100 -0.045", "Rh -1.489 -0.970 -2.323", "Rh 0.003 2.030 2.107", "Rh 1.493 -0.970 -2.323", "Rh -2.961 0.019 0.022", "Rh 2.962 0.019 0.020", "Rh 0.003 -2.146 2.106", "Al 0.000 -3.067 -2.269", "Al 2.984 1.144 -2.273", "Al -2.984 1.144 -2.273", "Rh -2.973 2.045 2.123", "Rh 2.979 2.045 2.122", "Rh 0.000 -4.194 0.024", "Rh 0.003 -0.068 4.205", "Rh -2.975 -2.160 2.127", "Rh 2.981 -2.160 2.126", "Rh -1.484 3.227 -2.356", "Rh 1.487 3.227 -2.355", "Al 0.001 -0.905 -4.374"], "at_the_reference": ["Co 0.000 0.000 0.000", "Al -1.464 0.000 2.069", "Al -1.463 0.000 -2.069", "Al 1.463 0.000 2.069", "Al 1.464 0.000 -2.069", "Al -1.463 2.073 0.000", "Al -1.463 -2.073 0.000", "Al 1.463 2.073 0.000", "Al 1.463 -2.073 0.000", "Rh 2.976 0.000 0.000", "Rh -2.976 0.000 0.000", "Rh 0.000 2.110 -2.106", "Rh 0.000 -2.110 -2.106", "Rh 0.000 2.110 2.106", "Rh 0.000 -2.110 2.106", "Rh 0.001 0.000 -4.197", "Rh -0.001 0.000 4.197", "Rh -2.976 2.106 -2.100", "Rh 2.976 -2.106 2.100", "Rh -2.977 2.106 2.100", "Rh -2.976 -2.106 2.100", "Rh 2.976 2.106 -2.100", "Rh 2.977 -2.106 -2.100", "Rh 2.976 2.107 2.100", "Rh -2.976 -2.107 -2.100", "Rh 0.000 4.213 0.000"]}, "notes_on_the_results": {"doubts": ["In PBEsol the largest moments at the main sites are 0, 0, 0 and 0 μB, unlike r²SCAN's, so its energies are of another magnetic state.", "In RPBE the largest moments at the main sites are 0, 0, 0 and 0 μB, unlike r²SCAN's, so its energies are of another magnetic state."]}, "run_times": ["r²SCAN relaxation of the perfect crystal, in the DFT code (2 atoms): 13 s on 8 vCPUs (AMD EPYC).", "a search of a boundary's structures on the learned potential PET-MAD (22 atoms): 45 s on 16 vCPUs (AMD EPYC).", "r²SCAN relaxation of a fault, with single points of it and of the perfect crystal, in the DFT code (22 atoms): 514 s on 16 vCPUs (AMD EPYC).", "a search of a guest's sites and forms on the learned potential PET-MAD (132 atoms): 53 s on 16 vCPUs (AMD EPYC).", "r²SCAN runs of the wide cell without a guest, in the DFT code, 2 runs (132 atoms): 329 to 417 s each on 16 vCPUs (AMD EPYC, AMD EPYC 9755).", "r²SCAN relaxation and single point of a guest at one site, in the DFT code (132 atoms): 1,231 s on 32 vCPUs (AMD EPYC).", "r²SCAN relaxation and single point of a guest at one site, in the DFT code, 4 runs (132 atoms): 62 to 79 s each on one H100.", "PBEsol search for the perfect crystal's volume, in the DFT code (2 atoms): 5 s on 8 vCPUs (AMD EPYC).", "PBEsol single points on r²SCAN's structures, in the DFT code (132 atoms): 1,717 s on 16 vCPUs (Intel Xeon).", "PBEsol single points on r²SCAN's structures, in the DFT code, 3 runs (132 atoms): 34 to 39 s each on one H100.", "RPBE search for the perfect crystal's volume, in the DFT code (2 atoms): 7 s on 8 vCPUs (AMD EPYC).", "RPBE single points on r²SCAN's structures, in the DFT code (132 atoms): 2,091 s on 16 vCPUs (Intel Xeon).", "RPBE single points on r²SCAN's structures, in the DFT code, 3 runs (132 atoms): 39 to 45 s each on one H100."]}